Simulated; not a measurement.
{"series": "Adsorption of the compounds MCl3 on amorphous Al₂O₃ with 7.2 OH per nm²", "what_changes": "the central atom M", "about": "These values are gathered from the members' own records, and the series may have further members that aren't given here. A pair of members is compared in the methods that have both. The methods disagree on it if two put it in opposite orders, each by more than any stated margin, and it's otherwise too close to tell if one is within that margin. Signs are counted likewise. A percentage is null where the mean size is within the margin. Agreement between methods doesn't show that they're right.", "quantities": [{"quantity": "adsorption energy, in eV", "methods_and_checks": ["Plane-wave PAW DFT, with one adsorbate in a periodic slab's cell. A learned potential proposed the poses, r²SCAN+rVV10 relaxed the best, and the other functionals took its lowest structure, which they relaxed again on metals and left as it was elsewhere, so another form may be lower in them. Each value is for the lowest structure found in which the adsorbate stays whole, counted from the clean slab and the free adsorbate, and is negative for binding. A member that reacted in every start, or in effect in its lowest structure, is missing. Reactions weren't searched for and no barrier was calculated, so a member with no remark on a lower product may be only metastable too. Members can also differ in their cell, as each one's coverage shows, and unlike surfaces in their slab's thickness and in how fully they're ended."], "members": [{"member": "BCl3", "note": "0.9 per nm²; B bonded to the surface's O at 1.49 Å, hydrogen-bonded, with 1 O–H bond of the slab opened, reaching below the outermost atoms; counted from a metastable form of the clean slab; its class is unchecked against measurements", "r²SCAN+rVV10": -1.87, "rev-vdW-DF2": -1.59, "RPBE-D3": -1.48, "HSE06-D3": -1.97, "ωB97M-V": -1.99}, {"member": "AlCl3", "note": "0.9 per nm²; Al bonded to the surface's O at 1.80 Å, hydrogen-bonded, with 1 O–H bond of the slab opened, reaching below the outermost atoms; counted from a metastable form of the clean slab; counted from the monomer, though its vapour can be largely dimers; its class is unchecked against measurements", "r²SCAN+rVV10": -2.77, "rev-vdW-DF2": -2.41, "RPBE-D3": -2.32, "HSE06-D3": -2.86, "ωB97M-V": -2.8}, {"member": "PCl3", "note": "0.9 per nm²; hydrogen-bonded; counted from a metastable form of the clean slab; the search also met a lower product of a reaction, at -1.57 eV in r²SCAN+rVV10; its class is unchecked against measurements", "r²SCAN+rVV10": -0.74, "rev-vdW-DF2": -0.67, "RPBE-D3": -0.66, "HSE06-D3": -0.83, "ωB97M-V": -0.76}, {"member": "GaCl3", "note": "0.9 per nm²; Ga bonded to the surface's O at 1.90 Å, hydrogen-bonded, with 1 O–H bond of the slab opened, reaching below the outermost atoms; counted from a metastable form of the clean slab; counted from the monomer, though its vapour can be largely dimers; its class is unchecked against measurements", "r²SCAN+rVV10": -2.25, "rev-vdW-DF2": -1.87, "RPBE-D3": -1.78, "HSE06-D3": -2.32, "ωB97M-V": -2.28}, {"member": "InCl3", "note": "0.9 per nm²; Cl bonded to the surface's Al at 2.31 Å, with 1 O–H bond of the slab opened; counted from a metastable form of the clean slab; counted from the monomer, though its vapour can be largely dimers; its class is unchecked against measurements", "r²SCAN+rVV10": -2.46, "rev-vdW-DF2": -1.96, "RPBE-D3": -1.68, "HSE06-D3": -2.43, "ωB97M-V": -2.47}], "agreement": {"margin": 0.05, "all methods": {"on_each_member's_sign": {"agree": 5, "disagree": 0}, "on_each_pair's_order": {"agree": 9, "disagree": 1}}, "rev-vdW-DF2 against r²SCAN+rVV10": {"on_each_member's_sign": {"agree": 5, "disagree": 0}, "on_each_pair's_order": {"agree": 10, "disagree": 0}, "mean_difference": 0.318, "mean_absolute_difference_as_percent_of_the_mean_size": 15.8, "mean_absolute_difference_in_changes_between_members_as_percent_of_their_mean_size": 20.6}, "RPBE-D3 against r²SCAN+rVV10": {"on_each_member's_sign": {"agree": 5, "disagree": 0}, "on_each_pair's_order": {"agree": 9, "disagree": 1}, "mean_difference": 0.434, "mean_absolute_difference_as_percent_of_the_mean_size": 21.5, "mean_absolute_difference_in_changes_between_members_as_percent_of_their_mean_size": 31.8}, "HSE06-D3 against r²SCAN+rVV10": {"on_each_member's_sign": {"agree": 5, "disagree": 0}, "on_each_pair's_order": {"agree": 10, "disagree": 0}, "mean_difference": -0.064, "mean_absolute_difference_as_percent_of_the_mean_size": 3.8, "mean_absolute_difference_in_changes_between_members_as_percent_of_their_mean_size": 6.0}, "ωB97M-V against r²SCAN+rVV10": {"on_each_member's_sign": {"agree": 5, "disagree": 0}, "on_each_pair's_order": {"agree": 10, "disagree": 0}, "mean_difference": -0.042, "mean_absolute_difference_as_percent_of_the_mean_size": 2.1, "mean_absolute_difference_in_changes_between_members_as_percent_of_their_mean_size": 4.9}}}]}